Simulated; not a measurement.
{"material": "Im-3m Ta(100) on R-3m BaGeF₆(10-10)", "family": "metals on semiconductors and insulators", "design": {"substrate": "BaGeF6", "film": "Ta", "fit": 1}, "method": "One abrupt interface between two stoichiometric slabs in vacuum, at 0 K, with the film strained to the substrate. Indices are on the axes of each space group's standard setting. Each crystal was relaxed beforehand in r²SCAN+rVV10 in VASP. The learned potential PET-MAD ranked its faces and endings, and with D3 chose the arrangement, and but for magnetic metals and some other magnets set the film's thinning and inner displacements and each slab's far face, which DFT holds as they are. r²SCAN+rVV10 in our DFT code (PAW, 480 eV, dipole correction) relaxed up to 6 Å on each side of the interface, and the same atoms of each slab alone, for up to three pairs of endings. The values are those of the pair with the highest work of separation less the cost of its two cuts, which is the potential's less what the bare slabs gain in DFT. Band edges are those of the unstrained bulk crystals in HSE06, plus any spin–orbit shift from r²SCAN in VASP, lined up by the atoms' potentials in each slab's middle, and followed to the interface along any field there.", "check_against_measurements": {"summary": "The barriers were compared with published measurements on 249 pairs, whatever face was measured and with a pair's two barriers related by its measured gap, and were 0.45 eV off for electrons and 0.53 for holes (root mean square), with the largest misses on wide gaps. Their differences between two substrates under one metal beat predicting none, though for electrons only narrowly without the gaps of over 5 eV, but those between two metals on one substrate didn't: they were 0.44 eV off against 0.38, though 70% of those measured at 0.2 eV or more had the right sign. The works were compared with those of 62 pairs, mostly from liquid drops on ceramics or glass and then raised by 28% (the median by which the solid metals' calculated surface energies exceed their liquids' measured surface tensions), and were 0.76 J/m² too high on average, most of all on nitrides, SiC and diamond, and their differences were worse than predicting none (1.04 against 0.54 J/m²). The dipole is unchecked. Where two metals' barriers were calculated to differ by 0.65 eV or more, the measured difference was typically a third of that, so a ranking of metals is the calculation's, and may not hold in real contacts. The 25 electron barriers that were calculated at 0.6 eV or less, with 1.5 eV or more for holes, were 0.5 eV too low on average. About a fifth of the library was added after this comparison: most of its magnets, ordered alloys and semimetals, every crystal of over 24 atoms, and those with Pr, Nd or a noble gas. Eleven electron barriers with those metals, seven of them Cr's, were then 0.77 eV off, or 0.43 without Cr on BN, which was 2.2 eV too low. Three more were stopped unfinished.", "properties": {"electron barrier": {"bar": "missed, with an error in a change of substrate of 0.63 eV, against a bar of 0.40 and 1.31 for predicting no change", "least_change_taken_as_resolved": "0.65 eV"}, "hole barrier": {"bar": "missed, with an error in a change of substrate of 0.80 eV, against a bar of 0.40 and 1.71 for predicting no change", "least_change_taken_as_resolved": "0.8 eV"}}, "failed": {"a barrier's change between two metals on one substrate": "an error of 0.44 eV, against a bar of 0.40 and 0.38 for predicting no change", "work of separation": "an error in a change of 1.04 J/m², against a bar of 0.45 and 0.54 for predicting no change"}}, "known_limit": "Against measurements of liquid metals on crystals with a gap, this method's works of separation did worse than predicting no change. They are those of ideal, clean faces, and can be many times the measured ones, above all on diamond, SiC and nitrides.", "warnings": ["Nothing tests how far the two crystals would react in time, or whether this interface could be grown. Other faces, endings or oxygen contents can give very different values."], "caution": "Some of these results are doubtful; see the notes after them.", "substrate": {"formula": "BaGeF6", "space_group": "R-3m", "lattice_lengths_A": [7.271, 7.271, 7.058], "face": "(10-10)", "cells_in_the_ending": 1, "outer_planes_before_relaxing": "F, F₂ at 0.7 Å, BaGe at 1.4 Å, F₃ at 2.1 Å (the cut goes through a plane of F₃, and leaves it partly filled, with F)", "on_the_relaxed_bare_face": "each element's outermost atom lies at a depth of 0.0 Å for F, 1.3 Å for Ge and 1.5 Å for Ba", "hse06_gap_eV": 8.56, "r2scan_rvv10_gap_without_spin_orbit_coupling_eV": 7.0, "spin_orbit_coupling_included": true, "bare_ionisation_energy_eV": 10.75, "bare_electron_affinity_eV": 2.2}, "film": {"formula": "Ta", "space_group": "Im-3m", "lattice_lengths_A": [3.294, 3.294, 3.294], "face": "(100)", "cells_in_the_ending": 1, "outer_planes_before_relaxing": "Ta, Ta at 1.6 Å", "note": "The lattice lengths are the unstrained crystal's, and the bare levels the strained film's.", "bare_work_function_eV": 4.19}, "fit": "5 cells of Ta(100) on 1 of BaGeF₆(10-10), with [012] along [0001], in 51.3 Å² and 107 atoms; the film is strained by −1.3% and −4.2% in the plane and +3.9% along its normal", "values": {"electron_barrier_eV": 1.92, "hole_barrier_eV": 6.64, "work_of_separation_J_per_m2": 2.04, "shortest_distance_across_A": 1.93, "interface_dipole_eV": 0.08}, "standard_errors": {}, "definitions": {"electron_barrier_eV": "The substrate's conduction edge less the Fermi level.", "hole_barrier_eV": "The Fermi level less the substrate's valence edge.", "work_of_separation_J_per_m2": "The energy to part the interface into two relaxed slabs, with the film still strained.", "shortest_distance_across_A": "The shortest distance between an atom of the substrate and one of the film.", "interface_dipole_eV": "How far joining raises the film's levels against the substrate's, from where a common vacuum level puts them."}, "search": ["the learned potential PET-MAD, with D3's dispersion, relaxed 32 placings, and has a work of separation of 2.21 J/m² for this one", "BaGeF₆ ends, before relaxing and in one cell of its face, in F, F₂ at 0.7 Å, BaGe at 1.4 Å, F₃ at 2.1 Å (the cut goes through a plane of F₃, and leaves it partly filled, with F)"], "other_endings": [], "bonding": "shortest distance across 1.93 Å (Ta–F, the film's atom first); contacts within 1.17 times their covalent radii and 0.7 Å of both atoms' shortest: Ta–F 7.8 per nm² at 1.93–2.01 Å, Ta–Ge 1.9 per nm² at 2.49 Å", "structure": {"cell_A": [[7.058, 0.0, 0.0], [0.0, 7.271, 0.0], [0.0, 0.0, 44.8]], "symbols": "F F F Ba Ge F F F F F F Ba Ge F F F F F F Ba Ge F F F F F F Ba Ge F F F F F F Ba Ge F F F F F F Ba Ge F F F F F F Ba Ge F F F F F F Ba Ge F F F F F F Ba Ge F F F Ta Ta Ta Ta Ta Ta Ta Ta Ta Ta Ta Ta Ta Ta Ta Ta Ta Ta Ta Ta Ta Ta Ta Ta Ta Ta Ta Ta Ta Ta Ta Ta Ta Ta Ta", "substrate_atoms": 72, "positions_from_the_learned_potential_A": [[4.66, 7.27, 6.6], [6.94, 1.23, 7.28], [6.95, 6.05, 7.27], [2.26, 0.0, 8.14], [5.84, 0.0, 7.95], [0.05, 3.64, 8.75], [4.77, 5.99, 8.71], [4.76, 1.27, 8.72], [2.27, 4.87, 9.31], [2.27, 2.41, 9.3], [6.87, 0.0, 9.47], [4.77, 3.64, 10.14], [1.19, 3.64, 10.09], [2.44, 0.0, 10.83], [0.18, 2.38, 10.89], [0.18, 4.9, 10.9], [4.59, 1.24, 11.54], [4.6, 6.03, 11.54], [2.34, 3.64, 11.49], [7.04, 0.0, 12.23], [3.52, 7.27, 12.28], [4.8, 3.64, 12.92], [2.45, 6.02, 12.99], [2.45, 1.25, 12.99], [6.96, 4.89, 13.64], [6.96, 2.38, 13.64], [4.61, 0.0, 13.72], [2.35, 3.64, 14.37], [5.88, 3.64, 14.37], [0.1, 0.0, 15.02], [4.8, 2.38, 15.09], [4.8, 4.89, 15.09], [2.26, 1.25, 15.74], [2.26, 6.02, 15.74], [6.96, 3.64, 15.82], [4.71, 0.0, 16.47], [1.18, 0.0, 16.47], [2.45, 3.64, 17.12], [0.1, 6.02, 17.19], [0.1, 1.25, 17.19], [4.61, 4.89, 17.84], [4.61, 2.38, 17.84], [2.26, 0.0, 17.91], [0.0, 3.64, 18.56], [3.53, 3.64, 18.56], [4.8, 0.0, 19.22], [2.45, 2.38, 19.29], [2.45, 4.89, 19.29], [6.96, 1.25, 19.94], [6.96, 6.02, 19.94], [4.61, 3.64, 20.01], [2.37, 7.25, 20.52], [5.9, 0.01, 20.63], [0.08, 3.55, 21.33], [4.84, 6.05, 21.46], [4.87, 1.23, 21.48], [2.16, 4.92, 22.1], [2.23, 2.34, 22.12], [7.06, 7.24, 22.05], [4.62, 3.64, 22.73], [1.11, 3.61, 22.8], [2.86, 0.27, 24.32], [0.0, 2.34, 23.51], [7.0, 4.84, 23.46], [5.12, 0.77, 25.98], [4.72, 5.75, 24.7], [2.15, 3.71, 24.24], [0.2, 7.16, 24.61], [3.66, 6.72, 25.83], [4.11, 3.38, 26.19], [1.03, 1.97, 26.17], [6.89, 4.96, 26.22], [2.69, 6.4, 38.2], [1.98, 4.22, 36.66], [2.69, 6.4, 34.95], [1.99, 4.22, 33.23], [2.67, 6.39, 31.53], [1.97, 4.17, 29.75], [2.63, 6.39, 28.27], [4.1, 3.5, 38.2], [3.39, 1.31, 36.66], [4.1, 3.49, 34.95], [3.4, 1.31, 33.23], [4.09, 3.5, 31.53], [3.4, 1.33, 29.79], [4.08, 3.47, 28.07], [6.92, 4.95, 38.2], [6.22, 2.77, 36.66], [6.92, 4.95, 34.95], [6.22, 2.77, 33.23], [6.91, 4.95, 31.52], [6.21, 2.78, 29.76], [6.92, 4.96, 28.13], [1.28, 2.04, 38.2], [0.57, 7.13, 36.66], [1.28, 2.04, 34.95], [0.57, 7.13, 33.23], [1.27, 2.04, 31.55], [0.53, 7.13, 29.78], [1.23, 2.0, 28.1], [5.51, 0.59, 38.2], [4.81, 5.67, 36.66], [5.51, 0.58, 34.95], [4.81, 5.67, 33.23], [5.51, 0.59, 31.5], [4.77, 5.7, 29.75], [5.45, 0.65, 28.24]], "relaxed_positions_A": [[4.66, 7.27, 6.6], [6.94, 1.23, 7.28], [6.95, 6.05, 7.27], [2.26, 0.0, 8.14], [5.84, 0.0, 7.95], [0.05, 3.64, 8.75], [4.77, 5.99, 8.71], [4.76, 1.27, 8.72], [2.27, 4.87, 9.31], [2.27, 2.41, 9.3], [6.87, 0.0, 9.47], [4.77, 3.64, 10.14], [1.19, 3.64, 10.09], [2.44, 0.0, 10.83], [0.18, 2.38, 10.89], [0.18, 4.9, 10.9], [4.59, 1.24, 11.54], [4.6, 6.03, 11.54], [2.34, 3.64, 11.49], [7.04, 0.0, 12.23], [3.52, 7.27, 12.28], [4.8, 3.64, 12.92], [2.45, 6.02, 12.99], [2.45, 1.25, 12.99], [6.96, 4.89, 13.64], [6.96, 2.38, 13.64], [4.61, 0.0, 13.72], [2.35, 3.64, 14.37], [5.88, 3.64, 14.37], [0.1, 0.0, 15.02], [4.8, 2.38, 15.09], [4.8, 4.89, 15.09], [2.26, 1.25, 15.74], [2.26, 6.02, 15.74], [6.96, 3.64, 15.82], [4.71, 0.0, 16.47], [1.18, 0.0, 16.47], [2.45, 3.64, 17.12], [0.1, 6.02, 17.19], [0.1, 1.25, 17.19], [4.61, 4.89, 17.84], [4.61, 2.38, 17.84], [2.26, 0.0, 17.91], [0.0, 3.64, 18.56], [3.53, 3.64, 18.56], [4.8, 0.0, 19.22], [2.45, 2.38, 19.29], [2.45, 4.89, 19.29], [6.96, 1.25, 19.94], [6.96, 6.02, 19.94], [4.61, 3.64, 20.01], [2.4, 7.28, 20.61], [5.9, 0.0, 20.66], [0.17, 3.55, 21.23], [4.86, 6.04, 21.45], [4.86, 1.23, 21.46], [2.22, 4.92, 22.0], [2.26, 2.34, 22.14], [7.07, 7.29, 22.04], [4.62, 3.64, 23.09], [1.14, 3.64, 22.72], [2.97, 0.34, 24.22], [0.01, 2.42, 23.46], [7.02, 4.9, 23.26], [5.63, 1.14, 25.89], [4.79, 5.97, 24.51], [2.13, 3.81, 24.18], [0.35, 7.17, 24.61], [3.52, 6.58, 25.7], [4.23, 3.46, 25.86], [1.26, 1.99, 25.95], [6.84, 4.98, 25.96], [2.58, 6.47, 37.99], [1.88, 4.29, 36.46], [2.58, 6.47, 34.75], [1.88, 4.29, 33.02], [2.58, 6.48, 31.28], [1.89, 4.29, 29.58], [2.69, 6.42, 28.04], [3.99, 3.56, 37.99], [3.29, 1.38, 36.46], [3.99, 3.56, 34.75], [3.29, 1.38, 33.02], [4.0, 3.56, 31.29], [3.25, 1.4, 29.6], [3.98, 3.58, 27.78], [6.81, 5.01, 37.99], [6.11, 2.83, 36.46], [6.82, 5.01, 34.75], [6.11, 2.83, 33.02], [6.83, 5.02, 31.26], [6.09, 2.81, 29.53], [6.88, 4.93, 27.9], [1.17, 2.11, 37.99], [0.46, 7.19, 36.46], [1.17, 2.1, 34.75], [0.47, 7.19, 33.02], [1.16, 2.1, 31.26], [0.43, 7.21, 29.47], [1.19, 2.15, 27.87], [5.4, 0.65, 37.99], [4.7, 5.74, 36.46], [5.41, 0.65, 34.75], [4.7, 5.74, 33.02], [5.41, 0.64, 31.27], [4.76, 5.73, 29.58], [5.21, 0.73, 27.81]], "largest_force_eV_per_A": 0.144}, "notes_on_the_results": {"warnings": ["BaGeF₆'s bare levels, and so the dipole, are those of its partly filled plane, and may be far from a real surface's. So may the line-up, where the crystals hardly bond.", "The joined cell has rearranged, moving an atom of F in BaGeF₆ by 3.2 Å, and another search could end elsewhere.", "The crystals have begun to react or mix, and the values include that. These atoms have lost at least half of their shortest bonds to their own crystal, and are bonded to the other: 4 F of BaGeF₆ (from Ge to Ta) and 1 Ge of BaGeF₆ (from F to Ta)."]}, "run_times": ["structure search with the learned potential PET-MAD and D3 (107 atoms): 378 s on 16 vCPUs (AMD EPYC).", "r²SCAN+rVV10 potentials and edges of a bulk crystal in our DFT code (8 atoms): 5 s on 16 vCPUs (AMD EPYC).", "HSE06 band edges of a bulk crystal in our DFT code (8 atoms): 10 s on 16 vCPUs (Intel Xeon).", "r²SCAN+rVV10 relaxation of a slab in our DFT code, 3 runs (35 to 107 atoms): 26 to 475 s each on 16 vCPUs (AMD EPYC, Intel Xeon).", "r²SCAN+rVV10 single point of a slab in our DFT code (107 atoms): 149 s on 60 vCPUs (Intel Xeon).", "r²SCAN+rVV10 single point of a slab in our DFT code (72 atoms): 112 s on 16 vCPUs (AMD EPYC).", "r²SCAN+rVV10 single point of a slab in our DFT code (35 atoms): 82 s on 16 vCPUs (AMD EPYC)."]}